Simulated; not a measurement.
{"formula": "In4SiS4", "space_group": "Cc", "property": "Seebeck coefficient against doping and temperature", "of": {"carriers": "holes"}, "method": {"name": "Boltzmann equation at a constant relaxation time, on r²SCAN's bands with spin–orbit coupling and without rVV10", "program": "The DFT code and BoltzTraP2 26.3.1", "known_error": "In our tests on 18 doped crystals with gaps under 1 eV in r²SCAN, it missed 76 measured coefficients by 24 μV/K in the median, and nine in ten by under 100. Our checks add no k-points between the lines that a note describes, so a value can occasionally be off by several times what they show, above all where many bands cross near an edge, as in a supercell."}, "notes": ["Each mass is that of one parabolic band with as many holes and the same conductivity or Seebeck coefficient. Those are of the holes alone, and count the undoped crystal's own among them.", "The values without an axis are for grains of all orientations side by side. In so low a symmetry the axes are the conductivity's principal ones, which are found anew at each doping and temperature.", "While one sign of carrier conducts, the coefficient depends on how the relaxation time changes with energy, and not on its length. The second set of values has scattering in proportion to the density of states, which in doped crystals missed measurements by more, nearly always falling short, and sometimes had the wrong sign.", "The highest power factor is sought among the dopings of 10¹⁷ to 10²¹ per cm³ that give the coefficient the carriers' own sign, and leave the Fermi level within 0.5 eV of the gap.", "Doping only moves the Fermi level in the static crystal's bands, which is crude at 10²¹ per cm³. Phonon drag and polarons are left out, and whether the crystal can be so doped or so heated isn't calculated."], "caution": "Some of these results are doubtful; see the notes after them.", "structure": {"cell": {"a": 13.619, "b": 10.829, "c": 6.843, "beta": 115.15}, "sites": [["In", "4a", 0, 0.1101, 0], ["In", "4a", 0.1755, 0.3877, 0.2787], ["In", "4a", 0.0449, 0.3902, 0.5886], ["In", "4a", 0.2329, 0.1072, 0.4587], ["Si", "4a", 0.3114, 0.2576, 0.9741], ["S", "4a", 0.1522, 0.19, 0.7898], ["S", "4a", 0.3097, 0.4426, 0.0816], ["S", "4a", 0.4018, 0.2462, 0.7841], ["S", "4a", 0.3974, 0.1483, 0.2538]], "relaxed_in": "r²SCAN+rVV10", "starting_structure": "a guess, made by putting other elements into another crystal's structure, and relaxing or resizing it with learned potentials"}, "values": {"net_doping_per_cm3": [1e+18, 1e+19, 1e+20, 1e+21], "seebeck_coefficient_microvolt_per_K": {"300 K": [551, 354, 166, 37], "600 K": [627, 429, 234, 70], "900 K": [438, 469, 276, 96]}, "seebeck_coefficient_with_scattering_by_density_of_states_microvolt_per_K": {"300 K": [487, 294, 131, -6], "600 K": [581, 384, 192, 33], "900 K": [444, 428, 235, 66]}, "seebeck_coefficient_by_axis_microvolt_per_K": {"best conducting": {"300 K": [556, 359, 170, 34], "600 K": [630, 432, 236, 64], "900 K": [535, 469, 274, 89]}, "second": {"300 K": [537, 341, 155, 32], "600 K": [613, 415, 220, 71], "900 K": [309, 456, 266, 105]}, "third": {"300 K": [555, 358, 170, 69], "600 K": [657, 460, 268, 101], "900 K": [239, 503, 319, 120]}}, "conductivity_over_relaxation_time_1e18_per_ohm_m_s": {"300 K": [0.041, 0.4, 3.9, 25], "600 K": [0.034, 0.34, 3.2, 23], "900 K": [0.041, 0.28, 2.7, 20]}, "conductivity_over_relaxation_time_by_axis_1e18_per_ohm_m_s": {"best conducting": {"300 K": [0.077, 0.77, 7.5, 50], "600 K": [0.066, 0.66, 6.4, 45], "900 K": [0.075, 0.55, 5.3, 39]}, "second": {"300 K": [0.036, 0.36, 3.3, 17], "600 K": [0.027, 0.27, 2.5, 16], "900 K": [0.034, 0.21, 2.0, 15]}, "third": {"300 K": [0.0085, 0.085, 0.8, 7.1], "600 K": [0.008, 0.08, 0.78, 7.4], "900 K": [0.015, 0.081, 0.79, 7.2]}}, "undoped_seebeck_coefficient_microvolt_per_K": {"600 K": 78, "900 K": 42}, "undoped_seebeck_coefficient_with_scattering_by_density_of_states_microvolt_per_K": {"600 K": 161, "900 K": 116}, "undoped_seebeck_coefficient_by_axis_microvolt_per_K": {"best conducting": {"600 K": 392, "900 K": 279}, "second": {"600 K": -292, "900 K": -229}, "third": {"600 K": -155, "900 K": -128}}, "undoped_conductivity_over_relaxation_time_1e18_per_ohm_m_s": {"600 K": 0.00073, "900 K": 0.029}, "undoped_conductivity_over_relaxation_time_by_axis_1e18_per_ohm_m_s": {"best conducting": {"600 K": 0.0011, "900 K": 0.044}, "second": {"600 K": 0.00075, "900 K": 0.03}, "third": {"600 K": 0.00032, "900 K": 0.013}}, "undoped_carriers_of_each_sign_per_cm3": {"600 K": 1.2e+16, "900 K": 5.5e+17}, "fermi_level_below_the_valence_band_top_eV": {"300 K": [-0.1, -0.04, 0.04, 0.21], "600 K": [-0.26, -0.14, -0.01, 0.19], "900 K": [-0.42, -0.26, -0.07, 0.18]}, "conductivity_mass_in_electron_masses": {"300 K": [0.7, 0.7, 0.73, 1.1], "600 K": [0.83, 0.84, 0.87, 1.2], "900 K": [1.0, 1.0, 1.0, 1.4]}, "seebeck_mass_in_electron_masses": {"300 K": [1.6, 1.6, 1.5, 1.2], "600 K": [1.4, 1.4, 1.4, 1.2], "900 K": [1.3, 1.3, 1.3, 1.1]}, "highest_power_factor_over_relaxation_time_1e10_W_per_m_K2_s": {"300 K": 11, "600 K": 20, "900 K": 26}, "doping_at_that_power_factor_per_cm3": {"300 K": 1e+20, "600 K": 2e+20, "900 K": 3e+20}, "seebeck_coefficient_at_that_power_factor_microvolt_per_K": {"300 K": 163, "600 K": 172, "900 K": 179}, "gap_of_these_bands_eV": 0.97}, "ground_state": {"method": "r²SCAN+rVV10", "program": "dft", "energy_above_hull_meV_per_atom": 93, "magnetic_order": "none"}, "notes_on_the_results": {"notes": ["The undoped crystal's own electrons and holes change the coefficient by 10 μV/K or more up to 10¹⁸ per cm³ at 900 K, and the second set's often at heavier doping and lower temperature too. Those values hang on the gap, and on giving electrons and holes the same relaxation time. r²SCAN usually makes a gap too narrow. HSE06 gives these bands a gap of 1.18 eV.", "The bands have a gap of 0.97 eV, against a gap of 1.00 eV without spin–orbit coupling.", "Within 0.3 eV of their top, the valence bands have maxima at a point near k = (0, 0.42, 0) (2 valleys, in one spin–orbit branch) and at a point near k = (0, 0.42, 0) (2 valleys, in one spin–orbit branch, 0.02 eV lower). Here k is in the reciprocal axes of the conventional cell. Valleys with a barrier of under 15 meV between them count as one. Where the coupling parts the spins, a valley that is named for a point may lie beside it. Where two bands cross, the interpolation can make the crossing look like a valley.", "The sums count the calculated bands' states within 1.2 eV of the band edges, with BoltzTraP2's limit on the Fermi function's argument (fd._FD_XMAX) set to 60. For the second set, our script finds the mean squared velocity at each energy in bins of 0.005 meV, on up to eight randomly shifted k-meshes.", "BoltzTraP2 interpolated the bands from 1,135 k-points that symmetry leaves distinct, and misses further points near the edges by about 1 meV. The crystal's lattice planes lie up to 8.1 Å apart, so each k-point near a band edge was put on a line of 16 across the zone, at right angles to those planes. As a check, the sums were repeated with lines of half as many, with other random shifts. That changes the given tables of Seebeck coefficients and conductivities by 1% or less, with a coefficient's size taken as at least 86 μV/K and at most 500.", "The undoped values hang on the gap, and the coefficient above all on the assumption that electrons and holes have the same relaxation time. At 600 K they hold only for a perfect crystal, since a real one's defects can outnumber so few carriers. At 300 K so few carriers cross the gap that they aren't given.", "The remaining notes are on the crystal's structure and ground state.", "The crystal's relaxation moved far from the starting structure.", "At its size, the gap in r²SCAN+rVV10 is typically 20 to 40% too narrow, by our tests, and can be under half the real one."]}, "run_times": {"this_property": ["r²SCAN single point (18 atoms, 24 k-points): 30 s on 4 vCPUs (AMD EPYC).", "r²SCAN single point (18 atoms, 96 k-points): 18 s on 16 vCPUs (AMD EPYC).", "r²SCAN single point with band energies, 3 runs (18 atoms, 24 k-points): from 14 s (bands at 23 k-points) to 23 s (bands at 67 k-points) on 16 vCPUs (AMD EPYC), summing to 56 s.", "r²SCAN single point with band energies (18 atoms, 24 k-points, bands at 15 k-points): 46 s on 4 vCPUs (AMD EPYC).", "r²SCAN+SOC single point with band energies, 4 runs (18 atoms, 24 k-points): from 46 s (bands at 33 k-points) to 2.4 min (bands at 182 k-points) on 16 vCPUs (AMD EPYC), summing to 6.9 min.", "r²SCAN+SOC single point with band energies, 3 runs (18 atoms, 24 k-points): from 4.0 min (bands at 233 k-points) to 7.5 min (bands at 232 k-points) on 16 vCPUs (Intel Xeon), summing to 16 min.", "BoltzTraP2, band interpolation and Boltzmann transport, 2 runs (18 atoms, 18 bands): 18 s (925 irreducible k-points) and 24 s (1,135 irreducible k-points) on 4 vCPUs (AMD EPYC).", "BoltzTraP2, band interpolation and search for valleys (18 atoms, 18 bands, 444 irreducible k-points): 2 s on 4 vCPUs (Intel Xeon).", "Together these used 6.7 vCPU-hours."]}}